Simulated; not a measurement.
{"material": "Pnma LaYO₃(100) on I-42d CuAlTe₂(110)", "family": "junctions of semiconductors and insulators", "design": {"substrate": "CuAlTe2", "film": "LaYO3", "fit": 1}, "method": "One abrupt interface between two stoichiometric slabs in vacuum, at 0 K, with the film strained to the substrate. Indices are on the axes of each space group's standard setting. Each crystal was relaxed beforehand in r²SCAN+rVV10 in VASP. The learned potential PET-MAD ranked its faces and endings, and with D3 chose the arrangement, and but for magnetic metals and some other magnets set the film's thinning and inner displacements and each slab's far face, which DFT holds as they are. r²SCAN+rVV10 in our DFT code (PAW, 480 eV, dipole correction) relaxed up to 6 Å on each side of the interface, and the same atoms of each slab alone, for up to three pairs of endings. The values are those of the pair with the highest work of separation less the cost of its two cuts, which is the potential's less what the bare slabs gain in DFT. Band edges are those of the unstrained bulk crystals in HSE06, plus any spin–orbit shift from r²SCAN in VASP, lined up by the atoms' potentials in each slab's middle, and followed to the interface along any field there.", "check_against_measurements": {"summary": "The valence offsets were compared with published measurements on 103 pairs, whatever face was measured, and the conduction offsets on 40, many of them derived from measured gaps. They were 0.91 and 0.93 eV off (root mean square). Half of the valence offsets were within 0.38 eV, but 19 missed by over 1 eV, and the worst by 3.9 eV. Sorted afterwards, those with a face that is said to be made neutral by a partly filled plane, or with a warning of a field, did no better than predicting no change, and those with a gap of over 6 eV were about 1.2 eV off. The work and the dipole are unchecked. About a fifth of the library was added after this comparison: most of its magnets, ordered alloys and semimetals, every crystal of over 24 atoms, and those with Pr, Nd or a noble gas.", "properties": {"valence offset": {"bar": "missed, with a mean error in a change of 0.92 eV, against a bar of 0.35 and 1.76 for predicting no change", "least_change_taken_as_resolved": "0.95 eV"}, "conduction offset": {"bar": "missed, with a mean error in a change of 0.70 eV, against a bar of 0.35 and 1.42 for predicting no change", "least_change_taken_as_resolved": "0.95 eV"}}}, "known_limit": "Our DFT code often warns that a k-mesh, which is shifted off Γ, lacks the crystal's symmetry. For 107 bulk crystals with that warning, the HSE06 gaps were within 0.1 eV of VASP's. Its effect on the slabs is untested.", "warnings": ["Nothing tests how far the two crystals would react in time, or whether this interface could be grown. Other faces, endings or oxygen contents can give very different values."], "substrate": {"formula": "CuAlTe2", "space_group": "I-42d", "lattice_lengths_A": [6.017, 6.017, 11.96], "face": "(110)", "cells_in_the_ending": 1, "outer_planes_before_relaxing": "CuAlTe₂, CuAlTe₂ at 2.2 Å", "on_the_relaxed_bare_face": "each element's outermost atom lies at a depth of 0.0 Å for Te, 1.0 Å for Cu and 1.1 Å for Al", "hse06_gap_eV": 2.11, "r2scan_rvv10_gap_without_spin_orbit_coupling_eV": 1.69, "spin_orbit_coupling_included": true, "bare_ionisation_energy_eV": 5.32, "bare_electron_affinity_eV": 3.21}, "film": {"formula": "LaYO3", "space_group": "Pnma", "lattice_lengths_A": [6.075, 8.487, 5.868], "face": "(100)", "cells_in_the_ending": 1, "outer_planes_before_relaxing": "O₂, LaO at 0.8 Å, Y₂ at 1.2 Å, LaO at 1.5 Å", "on_the_relaxed_bare_face": "each element's outermost atom lies at a depth of 0.0 Å for O, 0.7 Å for La and 0.8 Å for Y", "note": "The lattice lengths are the unstrained crystal's, and the bare levels the strained film's.", "hse06_gap_eV": 6.36, "r2scan_rvv10_gap_without_spin_orbit_coupling_eV": 4.99, "spin_orbit_coupling_included": true, "bare_ionisation_energy_eV": 6.49, "bare_electron_affinity_eV": 0.14}, "fit": "2 cells of LaYO₃(100) on 2 of CuAlTe₂(110), with [010] along [1-10], in 101.8 Å² and 192 atoms; the film is strained by +1.9% and +0.3% in the plane and −0.8% along its normal", "values": {"valence_offset_eV": -2.63, "conduction_offset_eV": 1.61, "work_of_separation_J_per_m2": 1.45, "shortest_distance_across_A": 1.73, "interface_dipole_eV": -1.46, "alignment": "straddling (type I), with the lower conduction edge in CuAlTe₂ and the higher valence edge in CuAlTe₂"}, "standard_errors": {}, "definitions": {"valence_offset_eV": "The film's valence edge less the substrate's.", "conduction_offset_eV": "The film's conduction edge less the substrate's.", "work_of_separation_J_per_m2": "The energy to part the interface into two relaxed slabs, with the film still strained.", "shortest_distance_across_A": "The shortest distance between an atom of the substrate and one of the film.", "interface_dipole_eV": "How far joining raises the film's levels against the substrate's, from where a common vacuum level puts them."}, "search": ["the learned potential PET-MAD, with D3's dispersion, relaxed 32 placings, and has a work of separation of 1.45 J/m² for this one", "CuAlTe₂ ends, before relaxing and in one cell of its face, in CuAlTe₂, CuAlTe₂ at 2.2 Å", "LaYO₃ ends, before relaxing and in one cell of its face, in O₂, LaO at 0.8 Å, Y₂ at 1.2 Å, LaO at 1.5 Å"], "other_endings": [], "bonding": "shortest distance across 1.73 Å (O–Al, the film's atom first); contacts within 1.17 times their covalent radii and 0.7 Å of both atoms' shortest: O–Al 2.0 per nm² at 1.73–1.74 Å, O–Cu 2.0 per nm² at 1.97 Å, La–Te 3.9 per nm² at 3.26–3.54 Å, Y–Te 7.9 per nm² at 3.53–3.76 Å", "structure": {"cell_A": [[4.933, 6.934, 0.0], [-9.745, 6.934, 0.0], [0.0, 0.0, 50.4]], "symbols": "Te Cu Al Te Te Cu Al Te Te Cu Al Te Te Cu Al Te Te Cu Al Te Te Cu Al Te Te Cu Al Te Te Cu Al Te Te Cu Al Te Te Cu Al Te Te Cu Al Te Te Cu Al Te Te Cu Al Te Te Cu Al Te Te Cu Al Te Te Cu Al Te Te Cu Al Te Te Cu Al Te O O O La Y Y La O O O O O O La Y Y La O O O O O O La Y Y La O O O O O O La Y Y La O O O O O O La Y Y La O O O O O O La Y Y La O O O O O O La Y Y La O O O O O O La Y Y La O O O O O O La Y Y La O O O O O O La Y Y La O O O O O O La Y Y La O O O O O O La Y Y La O O O", "substrate_atoms": 72, "positions_from_the_learned_potential_A": [[2.34, 6.09, 7.62], [-2.81, 7.24, 8.32], [1.87, 3.65, 8.41], [-0.09, 2.57, 7.28], [-1.19, 6.0, 9.8], [-0.84, 3.4, 9.57], [1.24, 7.01, 9.79], [-5.91, 9.62, 9.81], [0.06, 2.6, 11.87], [-7.25, 10.41, 11.86], [-2.42, 6.9, 11.92], [2.44, 6.05, 11.95], [-6.08, 9.5, 14.0], [1.26, 6.93, 14.03], [-1.2, 3.47, 14.03], [-1.17, 6.1, 14.07], [2.5, 6.1, 16.12], [-2.41, 6.93, 16.16], [-7.28, 10.4, 16.16], [-0.01, 2.57, 16.2], [-1.21, 6.04, 18.25], [-1.2, 3.47, 18.29], [1.26, 6.93, 18.29], [-6.04, 9.56, 18.33], [0.08, 2.62, 20.32], [-7.24, 10.41, 20.43], [-2.4, 6.94, 20.43], [2.46, 6.04, 20.45], [-6.04, 9.45, 22.49], [1.24, 6.86, 22.57], [-1.22, 3.51, 22.4], [-1.23, 6.12, 22.64], [2.41, 6.03, 24.72], [4.87, 6.96, 24.82], [-7.19, 10.29, 24.69], [-0.04, 2.64, 24.56], [-5.0, 6.09, 7.62], [-0.4, 0.31, 8.32], [-0.53, 10.58, 8.41], [-2.5, 9.5, 7.28], [-3.59, 12.93, 9.8], [-3.25, 10.33, 9.57], [-6.09, 7.01, 9.79], [-3.5, 2.68, 9.81], [-2.35, 9.53, 11.87], [-4.85, 3.47, 11.86], [-4.82, 13.83, 11.92], [-4.9, 6.05, 11.95], [1.26, 9.5, 14.0], [-6.08, 6.93, 14.03], [-3.61, 10.4, 14.03], [-8.51, 6.1, 14.07], [-4.84, 6.1, 16.12], [-9.75, 6.93, 16.16], [0.06, 10.4, 16.16], [-2.41, 9.5, 16.2], [-3.62, 12.97, 18.25], [-3.61, 10.4, 18.29], [-6.08, 6.93, 18.29], [-3.63, 2.63, 18.33], [-2.36, 9.57, 20.37], [0.08, 10.38, 20.43], [-4.81, 13.86, 20.43], [-4.86, 6.02, 20.41], [1.3, 9.44, 22.49], [-6.12, 6.87, 22.46], [-3.62, 10.44, 22.49], [-8.57, 6.12, 22.64], [-4.97, 6.15, 24.62], [-2.5, 6.94, 24.83], [-4.61, 3.57, 24.67], [-2.31, 9.59, 24.64], [3.19, 8.09, 43.12], [0.89, 4.86, 43.12], [-5.36, 11.74, 42.67], [-5.88, 6.89, 42.45], [2.51, 3.65, 42.28], [4.86, 6.95, 42.28], [1.33, 6.99, 42.22], [0.84, 2.1, 42.06], [-7.86, 6.46, 41.15], [-6.12, 8.9, 41.14], [3.87, 7.11, 40.41], [2.03, 4.52, 40.4], [-4.1, 10.84, 39.75], [-8.26, 8.58, 39.66], [-4.71, 8.68, 39.36], [-7.19, 5.2, 39.36], [-5.96, 12.16, 39.01], [-0.46, 3.03, 39.08], [-8.31, 6.73, 38.16], [-6.53, 9.25, 38.16], [3.24, 7.52, 37.47], [1.46, 5.0, 37.48], [-5.26, 11.68, 36.67], [-6.0, 6.97, 36.6], [-7.13, 10.39, 36.31], [-9.59, 6.92, 36.31], [1.49, 6.88, 36.04], [0.76, 2.17, 35.96], [-7.76, 6.33, 35.16], [-5.98, 8.84, 35.14], [3.81, 7.11, 34.46], [2.02, 4.6, 34.46], [-4.09, 10.84, 33.66], [-8.29, 8.61, 33.58], [-4.69, 8.65, 33.3], [-7.16, 5.19, 33.3], [-5.97, 12.17, 33.02], [-0.42, 3.01, 32.94], [-8.31, 6.73, 32.13], [-6.53, 9.25, 32.14], [3.24, 7.52, 31.45], [1.46, 5.0, 31.45], [-5.31, 11.7, 30.49], [-5.96, 6.92, 30.34], [-7.15, 10.39, 30.33], [-9.6, 6.94, 30.38], [1.49, 6.84, 30.0], [0.82, 2.11, 30.0], [-7.88, 6.25, 29.11], [-6.07, 8.94, 29.01], [3.78, 7.28, 28.48], [1.95, 4.72, 28.51], [-3.98, 10.71, 27.66], [-8.44, 8.56, 27.67], [-4.82, 8.62, 27.25], [-7.16, 5.26, 27.23], [-5.75, 12.14, 27.44], [-0.51, 3.1, 27.68], [-8.79, 6.55, 26.46], [-6.6, 9.69, 26.21], [-1.68, 11.56, 43.12], [-3.99, 8.33, 43.12], [-0.49, 8.28, 42.67], [-1.0, 3.42, 42.45], [-2.36, 7.12, 42.28], [-0.01, 10.42, 42.28], [-3.54, 10.45, 42.22], [-4.03, 5.57, 42.06], [-2.99, 2.99, 41.15], [-1.25, 5.43, 41.14], [-1.01, 10.58, 40.41], [-2.84, 7.98, 40.4], [0.78, 7.37, 39.75], [-3.38, 5.12, 39.66], [0.16, 5.21, 39.36], [-2.32, 1.73, 39.36], [-1.09, 8.69, 39.01], [-5.34, 6.5, 39.08], [-3.43, 3.27, 38.16], [-1.66, 5.78, 38.16], [-1.63, 10.98, 37.47], [-3.41, 8.47, 37.48], [-0.39, 8.21, 36.67], [-1.13, 3.51, 36.6], [-2.26, 6.92, 36.31], [-4.72, 3.46, 36.31], [-3.38, 10.34, 36.04], [-4.12, 5.64, 35.96], [-2.88, 2.86, 35.16], [-1.11, 5.38, 35.14], [-1.06, 10.58, 34.46], [-2.85, 8.06, 34.46], [0.79, 7.37, 33.66], [-3.41, 5.14, 33.58], [0.18, 5.19, 33.3], [-2.29, 1.72, 33.3], [-1.1, 8.7, 33.02], [-5.3, 6.47, 32.94], [-3.43, 3.27, 32.13], [-1.66, 5.78, 32.14], [-1.63, 10.98, 31.45], [-3.41, 8.47, 31.45], [-0.44, 8.25, 30.49], [-1.07, 3.49, 30.36], [-2.27, 6.91, 30.37], [-4.72, 3.48, 30.33], [-3.36, 10.34, 29.99], [-4.03, 5.58, 30.0], [-2.99, 2.96, 28.99], [-1.02, 5.5, 29.13], [-1.18, 10.62, 28.49], [-3.02, 8.05, 28.48], [0.92, 7.33, 27.7], [-3.47, 5.28, 27.65], [0.13, 5.18, 27.25], [-2.3, 1.84, 27.25], [-0.99, 8.51, 27.43], [-5.43, 6.55, 27.77], [-3.94, 3.1, 26.2], [-1.65, 6.26, 26.48]], "relaxed_positions_A": [[2.34, 6.09, 7.62], [-2.81, 7.24, 8.32], [1.87, 3.65, 8.41], [-0.09, 2.57, 7.28], [-1.19, 6.0, 9.8], [-0.84, 3.4, 9.57], [1.24, 7.01, 9.79], [-5.91, 9.62, 9.81], [0.06, 2.6, 11.87], [-7.25, 10.41, 11.86], [-2.42, 6.9, 11.92], [2.44, 6.05, 11.95], [-6.08, 9.5, 14.0], [1.26, 6.93, 14.03], [-1.2, 3.47, 14.03], [-1.17, 6.1, 14.07], [2.5, 6.1, 16.12], [-2.41, 6.93, 16.16], [-7.28, 10.4, 16.16], [-0.01, 2.57, 16.2], [-1.21, 6.04, 18.25], [-1.2, 3.47, 18.29], [1.26, 6.93, 18.29], [-6.04, 9.56, 18.33], [0.08, 2.63, 20.32], [-7.25, 10.41, 20.43], [-2.4, 6.94, 20.43], [2.45, 6.04, 20.46], [-6.05, 9.46, 22.49], [1.24, 6.88, 22.56], [-1.22, 3.52, 22.41], [-1.22, 6.14, 22.65], [2.42, 6.04, 24.71], [4.89, 6.97, 24.84], [-7.19, 10.32, 24.7], [-0.02, 2.65, 24.56], [-5.0, 6.09, 7.62], [-0.4, 0.31, 8.32], [-0.53, 10.58, 8.41], [-2.5, 9.5, 7.28], [-3.59, 12.93, 9.8], [-3.25, 10.33, 9.57], [-6.09, 7.01, 9.79], [-3.5, 2.68, 9.81], [-2.35, 9.53, 11.87], [-4.85, 3.47, 11.86], [-4.82, 13.83, 11.92], [-4.9, 6.05, 11.95], [1.26, 9.5, 14.0], [-6.08, 6.93, 14.03], [-3.61, 10.4, 14.03], [-8.51, 6.1, 14.07], [-4.84, 6.1, 16.12], [-9.75, 6.93, 16.16], [0.06, 10.4, 16.16], [-2.41, 9.5, 16.2], [-3.62, 12.97, 18.25], [-3.61, 10.4, 18.29], [-6.08, 6.93, 18.29], [-3.63, 2.63, 18.33], [-2.35, 9.58, 20.36], [0.08, 10.38, 20.43], [-4.82, 13.86, 20.43], [-4.87, 6.01, 20.42], [1.29, 9.46, 22.5], [-6.12, 6.9, 22.44], [-3.62, 10.45, 22.49], [-8.56, 6.14, 22.64], [-4.99, 6.16, 24.61], [-2.52, 6.92, 24.86], [-4.62, 3.59, 24.69], [-2.31, 9.59, 24.64], [3.18, 8.09, 43.13], [0.88, 4.86, 43.13], [-5.37, 11.74, 42.68], [-5.88, 6.89, 42.47], [2.51, 3.65, 42.29], [4.86, 6.95, 42.29], [1.32, 6.98, 42.23], [0.84, 2.1, 42.08], [-7.87, 6.46, 41.16], [-6.13, 8.9, 41.16], [3.86, 7.11, 40.42], [2.03, 4.51, 40.41], [-4.1, 10.84, 39.77], [-8.26, 8.58, 39.67], [-4.72, 8.68, 39.37], [-7.2, 5.2, 39.37], [-5.97, 12.16, 39.03], [-0.47, 3.03, 39.1], [-8.31, 6.73, 38.17], [-6.54, 9.24, 38.18], [3.23, 7.51, 37.49], [1.46, 5.0, 37.5], [-5.27, 11.67, 36.69], [-6.01, 6.97, 36.61], [-7.14, 10.39, 36.33], [-9.6, 6.92, 36.33], [1.48, 6.87, 36.05], [0.75, 2.17, 35.97], [-7.76, 6.32, 35.17], [-5.99, 8.84, 35.16], [3.8, 7.11, 34.48], [2.02, 4.6, 34.47], [-4.09, 10.84, 33.67], [-8.29, 8.61, 33.6], [-4.7, 8.65, 33.32], [-7.16, 5.19, 33.32], [-5.97, 12.17, 33.03], [-0.43, 3.0, 32.96], [-8.31, 6.73, 32.15], [-6.54, 9.24, 32.15], [3.23, 7.51, 31.46], [1.46, 5.0, 31.47], [-5.31, 11.7, 30.51], [-5.96, 6.92, 30.36], [-7.15, 10.38, 30.35], [-9.6, 6.93, 30.39], [1.48, 6.84, 30.01], [0.82, 2.11, 30.03], [-7.89, 6.23, 29.13], [-6.07, 8.95, 29.02], [3.78, 7.28, 28.49], [1.94, 4.7, 28.53], [-3.98, 10.69, 27.67], [-8.45, 8.57, 27.68], [-4.83, 8.62, 27.26], [-7.16, 5.25, 27.25], [-5.75, 12.13, 27.44], [-0.53, 3.1, 27.71], [-8.78, 6.56, 26.48], [-6.59, 9.7, 26.21], [-1.69, 11.56, 43.13], [-3.99, 8.32, 43.13], [-0.5, 8.27, 42.68], [-1.01, 3.42, 42.47], [-2.36, 7.11, 42.29], [-0.02, 10.42, 42.29], [-3.55, 10.45, 42.23], [-4.04, 5.57, 42.08], [-2.99, 2.99, 41.16], [-1.26, 5.43, 41.16], [-1.01, 10.58, 40.42], [-2.85, 7.98, 40.41], [0.77, 7.37, 39.77], [-3.39, 5.11, 39.67], [0.15, 5.21, 39.37], [-2.33, 1.73, 39.37], [-1.09, 8.69, 39.03], [-5.34, 6.5, 39.1], [-3.44, 3.26, 38.17], [-1.66, 5.78, 38.18], [-1.64, 10.98, 37.49], [-3.41, 8.46, 37.5], [-0.4, 8.21, 36.69], [-1.14, 3.51, 36.61], [-2.26, 6.92, 36.33], [-4.73, 3.45, 36.33], [-3.39, 10.34, 36.05], [-4.12, 5.64, 35.97], [-2.89, 2.86, 35.17], [-1.12, 5.38, 35.16], [-1.07, 10.58, 34.48], [-2.86, 8.06, 34.47], [0.78, 7.37, 33.67], [-3.42, 5.14, 33.6], [0.17, 5.19, 33.32], [-2.29, 1.72, 33.32], [-1.1, 8.7, 33.03], [-5.3, 6.47, 32.96], [-3.44, 3.26, 32.15], [-1.66, 5.78, 32.15], [-1.64, 10.98, 31.46], [-3.41, 8.46, 31.47], [-0.44, 8.24, 30.51], [-1.08, 3.48, 30.37], [-2.27, 6.92, 30.38], [-4.73, 3.47, 30.35], [-3.37, 10.34, 30.0], [-4.03, 5.58, 30.03], [-3.01, 2.94, 29.01], [-1.02, 5.51, 29.15], [-1.17, 10.62, 28.5], [-3.02, 8.02, 28.49], [0.92, 7.33, 27.71], [-3.47, 5.28, 27.67], [0.13, 5.17, 27.26], [-2.31, 1.84, 27.26], [-0.99, 8.51, 27.42], [-5.45, 6.55, 27.8], [-3.93, 3.1, 26.2], [-1.65, 6.25, 26.49]], "largest_force_eV_per_A": 0.063}, "run_times": ["structure search with the learned potential PET-MAD and D3 (192 atoms): 486 s on 16 vCPUs (AMD EPYC).", "r²SCAN+rVV10 potentials and edges of a bulk crystal in our DFT code, 2 runs (8 to 20 atoms): 8 s each on 16 vCPUs (AMD EPYC).", "HSE06 band edges of a bulk crystal in our DFT code (8 atoms): 17 s on 16 vCPUs (AMD EPYC).", "HSE06 band edges of a bulk crystal in our DFT code (20 atoms): 29 s on 60 vCPUs (AMD EPYC).", "r²SCAN+rVV10 relaxation of a slab in our DFT code, 3 runs (72 to 192 atoms): 64 to 1,048 s each on 16 vCPUs (AMD EPYC).", "r²SCAN+rVV10 single point of a slab in our DFT code, 3 runs (72 to 192 atoms): 56 to 537 s each on 16 vCPUs (AMD EPYC)."]}